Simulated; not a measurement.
{"material": "Fd-3m HfW₂(110) on F-43m GaP(110)", "family": "metals on semiconductors and insulators", "design": {"substrate": "GaP", "film": "HfW2", "fit": 1}, "method": "One abrupt interface between two stoichiometric slabs in vacuum, at 0 K, with the film strained to the substrate. Indices are on the axes of each space group's standard setting. Each crystal was relaxed beforehand in r²SCAN+rVV10 in VASP. The learned potential PET-MAD ranked its faces and endings, and with D3 chose the arrangement, and but for magnetic metals and some other magnets set the film's thinning and inner displacements and each slab's far face, which DFT holds as they are. r²SCAN+rVV10 in our DFT code (PAW, 480 eV, dipole correction) relaxed up to 6 Å on each side of the interface, and the same atoms of each slab alone, for up to three pairs of endings. The values are those of the pair with the highest work of separation less the cost of its two cuts, which is the potential's less what the bare slabs gain in DFT. Band edges are those of the unstrained bulk crystals in HSE06, plus any spin–orbit shift from r²SCAN in VASP, lined up by the atoms' potentials in each slab's middle, and followed to the interface along any field there.", "check_against_measurements": {"summary": "The barriers were compared with published measurements on 249 pairs, whatever face was measured and with a pair's two barriers related by its measured gap, and were 0.45 eV off for electrons and 0.53 for holes (root mean square), with the largest misses on wide gaps. Their differences between two substrates under one metal beat predicting none, though for electrons only narrowly without the gaps of over 5 eV, but those between two metals on one substrate didn't: they were 0.44 eV off against 0.38, though 70% of those measured at 0.2 eV or more had the right sign. The works were compared with those of 62 pairs, mostly from liquid drops on ceramics or glass and then raised by 28% (the median by which the solid metals' calculated surface energies exceed their liquids' measured surface tensions), and were 0.76 J/m² too high on average, most of all on nitrides, SiC and diamond, and their differences were worse than predicting none (1.04 against 0.54 J/m²). The dipole is unchecked. Where two metals' barriers were calculated to differ by 0.65 eV or more, the measured difference was typically a third of that, so a ranking of metals is the calculation's, and may not hold in real contacts. The 25 electron barriers that were calculated at 0.6 eV or less, with 1.5 eV or more for holes, were 0.5 eV too low on average. About a fifth of the library was added after this comparison: most of its magnets, ordered alloys and semimetals, every crystal of over 24 atoms, and those with Pr, Nd or a noble gas. Eleven electron barriers with those metals, seven of them Cr's, were then 0.77 eV off, or 0.43 without Cr on BN, which was 2.2 eV too low. Three more were stopped unfinished.", "properties": {"electron barrier": {"bar": "missed, with an error in a change of substrate of 0.63 eV, against a bar of 0.40 and 1.31 for predicting no change", "least_change_taken_as_resolved": "0.65 eV"}, "hole barrier": {"bar": "missed, with an error in a change of substrate of 0.80 eV, against a bar of 0.40 and 1.71 for predicting no change", "least_change_taken_as_resolved": "0.8 eV"}}, "failed": {"a barrier's change between two metals on one substrate": "an error of 0.44 eV, against a bar of 0.40 and 0.38 for predicting no change", "work of separation": "an error in a change of 1.04 J/m², against a bar of 0.45 and 0.54 for predicting no change"}}, "known_limit": "Against measurements of liquid metals on crystals with a gap, this method's works of separation did worse than predicting no change. They are those of ideal, clean faces, and can be many times the measured ones, above all on diamond, SiC and nitrides. Our DFT code often warns that a k-mesh, which is shifted off Γ, lacks the crystal's symmetry. For 107 bulk crystals with that warning, the HSE06 gaps were within 0.1 eV of VASP's. Its effect on the slabs is untested.", "warnings": ["Nothing tests how far the two crystals would react in time, or whether this interface could be grown. Other faces, endings or oxygen contents can give very different values."], "caution": "Some of these results are doubtful; see the notes after them.", "substrate": {"formula": "GaP", "space_group": "F-43m", "lattice_lengths_A": [5.434, 5.434, 5.434], "face": "(110)", "cells_in_the_ending": 1, "outer_planes_before_relaxing": "GaP, GaP at 1.9 Å", "on_the_relaxed_bare_face": "each element's outermost atom lies at a depth of 0.0 Å for P and 0.6 Å for Ga", "hse06_gap_eV": 2.21, "r2scan_rvv10_gap_without_spin_orbit_coupling_eV": 1.79, "spin_orbit_coupling_included": true, "bare_ionisation_energy_eV": 5.75, "bare_electron_affinity_eV": 3.53}, "film": {"formula": "HfW2", "space_group": "Fd-3m", "lattice_lengths_A": [7.558, 7.558, 7.558], "face": "(110)", "cells_in_the_ending": 1, "outer_planes_before_relaxing": "W, Hf₂W₂ at 1.3 Å, W₂ at 2.7 Å (the cut goes through a plane of W₂, and leaves it partly filled, with W)", "on_the_relaxed_bare_face": "each element's outermost atom lies at a depth of 0.0 Å for W and 1.2 Å for Hf", "note": "The lattice lengths are the unstrained crystal's, and the bare levels the strained film's.", "bare_work_function_eV": 4.13}, "fit": "1 cell of HfW₂(110) on 2 of GaP(110), with [1-10] along [001], in 41.8 Å² and 70 atoms; the film is strained by +1.7% and +1.7% in the plane and −1.0% along its normal", "values": {"electron_barrier_eV": 1.56, "hole_barrier_eV": 0.65, "work_of_separation_J_per_m2": 3.71, "shortest_distance_across_A": 2.38, "interface_dipole_eV": -0.97}, "standard_errors": {"work_of_separation_J_per_m2": 0.06, "electron_barrier_eV": 0.28, "hole_barrier_eV": 0.28, "interface_dipole_eV": 0.09, "shortest_distance_across_A": 0.04}, "definitions": {"electron_barrier_eV": "The substrate's conduction edge less the Fermi level.", "hole_barrier_eV": "The Fermi level less the substrate's valence edge.", "work_of_separation_J_per_m2": "The energy to part the interface into two relaxed slabs, with the film still strained.", "shortest_distance_across_A": "The shortest distance between an atom of the substrate and one of the film.", "interface_dipole_eV": "How far joining raises the film's levels against the substrate's, from where a common vacuum level puts them.", "standard_errors": "Rough allowances for tied endings, a field in a slab, charge in r²SCAN's bands or a semimetal's gap on the k-mesh. They aren't statistical, and leave out the method's own error."}, "search": ["the learned potential PET-MAD, with D3's dispersion, relaxed 30 placings of 3 pairs of endings, and has a work of separation of 3.61 J/m² for this one", "GaP ends, before relaxing and in one cell of its face, in GaP, GaP at 1.9 Å", "HfW₂ ends, before relaxing and in one cell of its face, in W, Hf₂W₂ at 1.3 Å, W₂ at 2.7 Å (the cut goes through a plane of W₂, and leaves it partly filled, with W)"], "other_endings": ["in the same DFT with HfW₂ ending in W₂, Hf₂W₂ at 1.3 Å, W₂ at 2.7 Å, which ranks 0.15 J/m² behind: electron barrier 1.00 eV, hole barrier 1.21 eV, dipole −0.79 eV and work of separation 3.58 J/m², with a bare work function of 3.74 eV for HfW₂ and W–P nearest across (its joined cell's furthest atom, of Ga, moved 2.19 Å; less sure, for a rearranged joined cell)", "in the same DFT with HfW₂ ending in Hf₂W₂, W₂ at 1.3 Å, Hf₂W₂ at 2.7 Å, which ranks 0.25 J/m² behind: electron barrier 1.13 eV, hole barrier 1.08 eV, dipole −0.53 eV and work of separation 3.46 J/m², with a bare work function of 4.14 eV for HfW₂ and W–P nearest across (its joined cell's furthest atom, of P, moved 1.05 Å; less sure, for the start of a reaction or of mixing)", "another pair of endings ties with the first, in this ranking or in the potential's alone, so its values could have come first"], "bonding": "shortest distance across 2.38 Å (W–P, the film's atom first); contacts within 1.17 times their covalent radii and 0.7 Å of both atoms' shortest: W–P 19.2 per nm² at 2.38–3.01 Å, Hf–P 7.2 per nm² at 2.61–2.75 Å, W–Ga 9.6 per nm² at 2.68–3.13 Å, Hf–Ga 7.2 per nm² at 2.87–3.17 Å", "structure": {"cell_A": [[0.0, 5.434, 0.0], [-7.685, 0.0, 0.0], [0.0, 0.0, 44.8]], "symbols": "Ga P Ga P Ga P Ga P Ga P Ga P Ga P Ga P Ga P Ga P Ga P Ga P Ga P Ga P Ga P Ga P Ga P Ga P Ga P Ga P W Hf Hf W W W W Hf Hf W W W W Hf Hf W W W W Hf Hf W W W W Hf Hf W W W", "substrate_atoms": 40, "positions_from_the_learned_potential_A": [[-1.93, 2.34, 7.37], [-3.85, 1.2, 6.77], [-3.84, 0.0, 8.82], [-1.92, 4.08, 8.9], [-1.92, 2.7, 10.83], [-3.84, 1.34, 10.79], [-3.84, 0.0, 12.73], [-1.92, 4.08, 12.73], [-1.92, 2.72, 14.65], [-3.84, 1.36, 14.65], [-3.84, 0.0, 16.57], [-1.92, 4.08, 16.57], [-1.92, 2.72, 18.49], [-3.84, 1.36, 18.49], [-3.86, 5.41, 20.4], [-1.9, 4.09, 20.43], [-1.82, 2.64, 22.27], [-3.88, 1.51, 22.18], [-3.88, 0.54, 24.25], [-1.47, 3.34, 24.54], [-5.77, 2.34, 7.37], [-0.01, 1.2, 6.77], [-0.0, 0.0, 8.82], [-5.77, 4.08, 8.9], [-5.76, 2.7, 10.83], [-0.0, 1.34, 10.79], [0.0, 0.0, 12.73], [-5.76, 4.08, 12.73], [-5.76, 2.72, 14.65], [0.0, 1.36, 14.65], [0.0, 0.0, 16.57], [-5.76, 4.08, 16.57], [-5.76, 2.72, 18.49], [0.0, 1.36, 18.49], [-7.67, 0.03, 20.45], [-5.79, 4.08, 20.35], [-5.87, 2.82, 22.32], [-7.66, 1.19, 22.52], [-6.12, 4.61, 24.0], [-4.88, 2.86, 25.46], [-0.76, 0.44, 38.03], [-5.65, 0.44, 36.85], [-7.58, 3.16, 36.85], [-2.68, 4.49, 36.95], [-2.68, 1.82, 36.96], [-4.6, 3.16, 35.79], [-0.74, 0.44, 35.59], [-1.75, 3.16, 34.35], [-3.63, 0.44, 34.38], [-6.49, 1.81, 34.33], [-6.49, 4.5, 34.33], [-0.75, 0.44, 32.99], [-4.59, 3.16, 33.01], [-5.56, 0.44, 31.69], [-7.48, 3.16, 31.69], [-2.68, 4.51, 31.69], [-2.68, 1.8, 31.69], [-4.6, 3.16, 30.4], [-0.78, 0.44, 30.33], [-1.72, 3.16, 28.98], [-3.63, 0.44, 29.01], [-6.53, 1.79, 29.05], [-6.54, 4.51, 29.04], [-0.75, 0.43, 27.64], [-4.57, 3.16, 27.81], [-5.59, 0.43, 26.49], [-7.41, 3.12, 26.48], [-2.76, 4.54, 26.29], [-2.67, 1.83, 26.3], [-0.74, 0.43, 25.0]], "relaxed_positions_A": [[-1.93, 2.34, 7.37], [-3.85, 1.2, 6.77], [-3.84, 0.0, 8.82], [-1.92, 4.08, 8.9], [-1.92, 2.7, 10.83], [-3.84, 1.34, 10.79], [-3.84, 0.0, 12.73], [-1.92, 4.08, 12.73], [-1.92, 2.72, 14.65], [-3.84, 1.36, 14.65], [-3.84, 0.0, 16.57], [-1.92, 4.08, 16.57], [-1.92, 2.72, 18.49], [-3.84, 1.36, 18.49], [-3.87, 5.42, 20.41], [-1.91, 4.11, 20.43], [-1.86, 2.65, 22.26], [-3.91, 1.49, 22.23], [-3.79, 0.48, 24.28], [-1.44, 3.29, 24.55], [-5.77, 2.34, 7.37], [-0.01, 1.2, 6.77], [-0.0, 0.0, 8.82], [-5.77, 4.08, 8.9], [-5.76, 2.7, 10.83], [-0.0, 1.34, 10.79], [0.0, 0.0, 12.73], [-5.76, 4.08, 12.73], [-5.76, 2.72, 14.65], [0.0, 1.36, 14.65], [0.0, 0.0, 16.57], [-5.76, 4.08, 16.57], [-5.76, 2.72, 18.49], [0.0, 1.36, 18.49], [-7.68, 0.03, 20.45], [-5.8, 4.07, 20.37], [-5.91, 2.81, 22.35], [-7.7, 1.19, 22.53], [-6.13, 4.62, 24.03], [-4.87, 2.85, 25.48], [-0.73, 0.43, 38.04], [-5.61, 0.43, 36.85], [-7.54, 3.15, 36.86], [-2.65, 4.48, 36.96], [-2.65, 1.81, 36.96], [-4.57, 3.15, 35.8], [-0.71, 0.43, 35.6], [-1.72, 3.15, 34.36], [-3.6, 0.43, 34.39], [-6.46, 1.8, 34.34], [-6.46, 4.49, 34.34], [-0.71, 0.43, 32.99], [-4.56, 3.15, 33.02], [-5.53, 0.43, 31.7], [-7.45, 3.15, 31.7], [-2.65, 4.51, 31.7], [-2.64, 1.79, 31.7], [-4.57, 3.15, 30.41], [-0.75, 0.43, 30.35], [-1.7, 3.15, 29.01], [-3.6, 0.44, 29.04], [-6.49, 1.78, 29.08], [-6.51, 4.51, 29.07], [-0.74, 0.43, 27.67], [-4.54, 3.15, 27.82], [-5.56, 0.43, 26.56], [-7.41, 3.12, 26.51], [-2.72, 4.52, 26.31], [-2.64, 1.82, 26.33], [-0.74, 0.4, 24.99]], "largest_force_eV_per_A": 0.038}, "notes_on_the_results": {"warnings": ["The joined cell has rearranged, moving an atom of P in GaP by 1.9 Å, and another search could end elsewhere.", "The crystals have begun to react or mix, and the values include that. These atoms have lost at least half of their shortest bonds to their own crystal, and are bonded to the other: 1 P of GaP (from Ga to W)."]}, "run_times": ["structure search with the learned potential PET-MAD and D3 (70 atoms): 246 s on 16 vCPUs (AMD EPYC).", "r²SCAN+rVV10 potentials and edges of a bulk crystal in our DFT code (2 atoms): 3 s on 16 vCPUs (AMD EPYC).", "HSE06 band edges of a bulk crystal in our DFT code (2 atoms): 8 s on 16 vCPUs (Intel Xeon).", "r²SCAN+rVV10 relaxation of a slab in our DFT code, 7 runs (30 to 70 atoms): 16 to 250 s each on 16 vCPUs (AMD EPYC, Intel Xeon).", "r²SCAN+rVV10 single point of a slab in our DFT code, 7 runs (30 to 70 atoms): 33 to 214 s each on 16 vCPUs (Intel Xeon)."]}